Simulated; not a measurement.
{"formula": "(H3O)SO3Cl", "space_group": "Pnma", "property": "effective masses", "method": {"name": "r²SCAN+rVV10 without spin–orbit coupling or phonons, as the bare bands' conductivity masses, averaged over each edge's carriers at 300 K", "program": "The DFT code and BoltzTraP2 26.3.1"}, "notes": ["A carrier's mass is the harmonic mean over directions.", "The distance to the next band is the least at one k-point, among the states within 0.1 eV of the edge.", "The remaining notes are on the crystal's structure and ground state.", "In a crystal of molecules, the gap in r²SCAN+rVV10 was typically 35 to 45% narrower than by G₀W₀ in our tests."], "caution": "Some of these results are doubtful; see the notes after them.", "values": {"electron_mass_mₑ": 1.7, "electron_masses_by_direction_mₑ": {"along c": 1.1, "along b": 1.9, "along a": 2.8}, "electron_density_of_states_mass_mₑ": 1.6, "effective_density_of_conduction_states_at_300_K_per_cm3": 5e+19, "conduction_bottom_at": "Γ", "distance_to_the_next_conduction_band_eV": 0.07, "hole_mass_mₑ": 5.7, "hole_masses_by_direction_mₑ": {"along a": 4.3, "along b": 5.4, "along c": 9.2}, "hole_density_of_states_mass_mₑ": 5.8, "effective_density_of_valence_states_at_300_K_per_cm3": 3.5e+20, "valence_top_at": "Γ", "distance_to_the_next_valence_band_eV": 0.0}, "structure": {"cell": {"a": 8.559, "b": 6.277, "c": 8.076}, "sites": [["H", "4c", 0.2368, 0.25, 0.0332], ["H", "8d", 0.1118, 0.12, 0.1545], ["S", "4c", 0.4777, 0.25, 0.78], ["Cl", "4c", 0.1382, 0.25, 0.5287], ["O", "4c", 0.1808, 0.25, 0.142], ["O", "4c", 0.3283, 0.25, 0.8628], ["O", "8d", -0.0119, 0.5571, 0.1873]], "relaxed_in": "r²SCAN+rVV10", "starting_structure": "a guess, made by putting other elements into another crystal's structure, and relaxing or resizing it with learned potentials"}, "ground_state": {"method": "r²SCAN+rVV10", "program": "dft", "energy_above_hull_meV_per_atom": 0, "magnetic_order": "none"}, "notes_on_the_results": {"on_the_method": {"known_error": "We have no test on crystals of molecules or on bands as narrow as its holes', whose masses depend strongly on the functional, and whose real carriers often hop as small polarons."}}, "run_times": {"this_property": ["r²SCAN+rVV10 single point with band energies, 5 runs (36 atoms, 24 k-points): from 13 s (bands at 30 k-points) to 50 s (bands at 320 k-points) on 16 vCPUs (Intel Xeon), summing to 2.5 min.", "BoltzTraP2, band interpolation and Boltzmann transport (36 atoms, 14 bands, 278 irreducible k-points): 6 s on 4 vCPUs (Intel Xeon).", "Together these used 40 vCPU-minutes."]}}